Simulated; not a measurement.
{"material": "Pa-3 RuSe₂(100) on Amm2 BaTiO₃(100)", "family": "junctions of semiconductors and insulators", "design": {"substrate": "BaTiO3 Amm2", "film": "RuSe2", "fit": 1}, "method": "One abrupt interface between two stoichiometric slabs in vacuum, at 0 K, with the film strained to the substrate. Indices are on the axes of each space group's standard setting. Each crystal was relaxed beforehand in r²SCAN+rVV10 in VASP. The learned potential PET-MAD ranked its faces and endings, and with D3 chose the arrangement, and but for magnetic metals and some other magnets set the film's thinning and inner displacements and each slab's far face, which DFT holds as they are. r²SCAN+rVV10 in our DFT code (PAW, 480 eV, dipole correction) relaxed up to 6 Å on each side of the interface, and the same atoms of each slab alone, for up to three pairs of endings. The values are those of the pair with the highest work of separation less the cost of its two cuts, which is the potential's less what the bare slabs gain in DFT. Band edges are those of the unstrained bulk crystals in HSE06, plus any spin–orbit shift from r²SCAN in VASP, lined up by the atoms' potentials in each slab's middle, and followed to the interface along any field there.", "check_against_measurements": {"summary": "The valence offsets were compared with published measurements on 103 pairs, whatever face was measured, and the conduction offsets on 40, many of them derived from measured gaps. They were 0.91 and 0.93 eV off (root mean square). Half of the valence offsets were within 0.38 eV, but 19 missed by over 1 eV, and the worst by 3.9 eV. Sorted afterwards, those with a face that is said to be made neutral by a partly filled plane, or with a warning of a field, did no better than predicting no change, and those with a gap of over 6 eV were about 1.2 eV off. The work and the dipole are unchecked. About a fifth of the library was added after this comparison: most of its magnets, ordered alloys and semimetals, every crystal of over 24 atoms, and those with Pr, Nd or a noble gas.", "properties": {"valence offset": {"bar": "missed, with a mean error in a change of 0.92 eV, against a bar of 0.35 and 1.76 for predicting no change", "least_change_taken_as_resolved": "0.95 eV"}, "conduction offset": {"bar": "missed, with a mean error in a change of 0.70 eV, against a bar of 0.35 and 1.42 for predicting no change", "least_change_taken_as_resolved": "0.95 eV"}}}, "warnings": ["Nothing tests how far the two crystals would react in time, or whether this interface could be grown. Other faces, endings or oxygen contents can give very different values."], "substrate": {"formula": "BaTiO3", "space_group": "Amm2", "lattice_lengths_A": [3.972, 5.668, 5.683], "face": "(100)", "cells_in_the_ending": 1, "outer_planes_before_relaxing": "TiO₂, BaO at 2.0 Å", "on_the_relaxed_bare_face": "each element's outermost atom lies at a depth of 0.0 Å for O, 0.1 Å for Ti and 1.9 Å for Ba", "hse06_gap_eV": 3.52, "r2scan_rvv10_gap_without_spin_orbit_coupling_eV": 2.44, "spin_orbit_coupling_included": true, "bare_ionisation_energy_eV": 7.51, "bare_electron_affinity_eV": 3.99}, "film": {"formula": "RuSe2", "space_group": "Pa-3", "lattice_lengths_A": [5.957, 5.957, 5.957], "face": "(100)", "cells_in_the_ending": 1, "outer_planes_before_relaxing": "Se₂, Ru₂ at 0.7 Å, Se₂ at 1.4 Å, Se₂ at 3.0 Å", "on_the_relaxed_bare_face": "each element's outermost atom lies at a depth of 0.0 Å for Se and 0.9 Å for Ru", "note": "The lattice lengths are the unstrained crystal's, and the bare levels the strained film's.", "hse06_gap_eV": 1.23, "r2scan_rvv10_gap_without_spin_orbit_coupling_eV": 0.47, "spin_orbit_coupling_included": true, "bare_ionisation_energy_eV": 5.88, "bare_electron_affinity_eV": 4.66}, "fit": "1 cell of RuSe₂(100) on 2 of BaTiO₃(100), with [001] along [010], in 32.2 Å² and 98 atoms; the film is strained by −4.6% and −4.8% in the plane and +2.1% along its normal", "values": {"valence_offset_eV": 0.89, "conduction_offset_eV": -1.4, "work_of_separation_J_per_m2": 0.79, "shortest_distance_across_A": 2.72, "interface_dipole_eV": -0.73, "alignment": "straddling (type I), with the lower conduction edge in RuSe₂ and the higher valence edge in RuSe₂"}, "standard_errors": {}, "definitions": {"valence_offset_eV": "The film's valence edge less the substrate's.", "conduction_offset_eV": "The film's conduction edge less the substrate's.", "work_of_separation_J_per_m2": "The energy to part the interface into two relaxed slabs, with the film still strained.", "shortest_distance_across_A": "The shortest distance between an atom of the substrate and one of the film.", "interface_dipole_eV": "How far joining raises the film's levels against the substrate's, from where a common vacuum level puts them."}, "search": ["the learned potential PET-MAD, with D3's dispersion, relaxed 32 placings of 2 pairs of endings, and has a work of separation of 0.81 J/m² for this one", "BaTiO₃ ends, before relaxing and in one cell of its face, in TiO₂, BaO at 2.0 Å", "RuSe₂ ends, before relaxing and in one cell of its face, in Se₂, Ru₂ at 0.7 Å, Se₂ at 1.4 Å, Se₂ at 3.0 Å"], "other_endings": ["in the same DFT with BaTiO₃ ending in BaO, TiO₂ at 2.0 Å, which ranks 0.35 J/m² behind: valence offset −0.98 eV, conduction offset −3.26 eV, dipole +1.00 eV and work of separation 0.44 J/m², with a bare ionisation energy of 3.91 eV for BaTiO₃ and Se–O nearest across (its joined cell's furthest atom, of Ru, moved 0.14 Å; less sure, for a field in a slab and charge in r²SCAN's own bands)"], "bonding": "shortest distance across 2.72 Å (Se–Ti, the film's atom first); contacts within 1.17 times their covalent radii and 0.7 Å of both atoms' shortest: Se–Ti 6.2 per nm² at 2.72–2.78 Å", "structure": {"cell_A": [[-4.003, 4.013, 0.0], [-4.024, -4.013, 0.0], [0.0, 0.0, 57.6]], "symbols": "Ba O Ti O O Ba O Ti O O Ba O Ti O O Ba O Ti O O Ba O Ti O O Ba O Ti O O Ba O Ti O O Ba O Ti O O Ba O Ti O O Ba O Ti O O Se Se Ru Ru Se Se Se Se Ru Ru Se Se Se Se Ru Ru Se Se Se Se Ru Ru Se Se Se Se Ru Ru Se Se Se Se Ru Ru Se Se Se Se Ru Ru Se Se Se Se Ru Ru Se Se", "substrate_atoms": 50, "positions_from_the_learned_potential_A": [[-4.01, -0.0, 7.17], [-5.97, -1.95, 7.12], [-2.03, 1.97, 9.02], [-1.97, 0.07, 9.03], [-3.94, 2.05, 9.03], [-4.01, 0.0, 11.07], [-5.97, -1.95, 11.06], [-2.04, 1.97, 13.03], [-1.96, 0.08, 13.03], [-3.93, 2.06, 13.03], [-4.01, 0.01, 15.01], [-5.97, -1.95, 15.01], [-2.04, 1.97, 17.0], [-1.96, 0.08, 17.0], [-3.93, 2.06, 17.0], [-4.01, 0.01, 18.99], [-5.97, -1.95, 18.99], [-2.06, 1.95, 20.97], [-1.95, 0.1, 20.98], [-3.91, 2.06, 20.97], [-4.01, 0.01, 23.04], [-5.95, -1.92, 22.94], [-2.06, 1.95, 24.85], [-1.94, 0.15, 24.89], [-3.88, 2.08, 24.88], [-8.02, -0.0, 7.17], [-1.96, -1.95, 7.12], [-6.04, 1.97, 9.02], [-5.98, 0.07, 9.03], [-3.95, -1.97, 9.03], [-8.02, 0.0, 11.07], [-1.96, -1.95, 11.06], [-6.06, 1.97, 13.03], [-5.97, 0.08, 13.03], [-3.94, -1.96, 13.03], [-8.02, 0.01, 15.01], [-5.96, 2.06, 15.01], [-6.06, 1.97, 17.0], [-5.97, 0.08, 17.0], [-3.94, -1.96, 17.0], [-8.02, 0.01, 18.99], [-5.96, 2.06, 18.99], [-2.08, -2.07, 20.96], [-5.97, 0.1, 20.96], [-3.92, -1.95, 20.96], [-0.02, -0.01, 23.01], [-5.97, 2.05, 22.96], [-2.09, -2.09, 24.87], [-5.94, 0.13, 24.97], [-3.9, -1.94, 24.96], [-3.81, -3.12, 50.48], [-4.67, 0.03, 50.47], [-5.79, 1.95, 49.52], [-5.72, -2.0, 49.52], [-3.76, 3.06, 48.91], [-2.83, -0.0, 48.91], [-4.86, -1.98, 47.37], [-5.8, 1.08, 47.37], [-3.81, 0.03, 46.61], [-7.82, 0.03, 46.61], [-2.74, 2.04, 45.83], [-1.81, -1.02, 45.84], [-3.82, -3.04, 44.32], [-4.75, 0.04, 44.32], [-5.81, 2.04, 43.56], [-5.82, -1.97, 43.56], [-3.8, 3.11, 42.79], [-2.87, 0.03, 42.79], [-4.88, -1.98, 41.28], [-5.81, 1.1, 41.28], [-3.81, 0.04, 40.51], [-7.83, 0.03, 40.51], [-2.74, 2.05, 39.75], [-1.81, -1.03, 39.75], [-3.82, -3.04, 38.24], [-4.75, 0.04, 38.24], [-5.81, 2.04, 37.47], [-5.82, -1.97, 37.47], [-3.8, 3.11, 36.71], [-2.87, 0.03, 36.71], [-4.88, -1.98, 35.2], [-5.81, 1.1, 35.2], [-3.81, 0.04, 34.43], [-7.83, 0.03, 34.43], [-2.74, 2.05, 33.67], [-1.81, -1.03, 33.67], [-3.82, -3.05, 32.15], [-4.75, 0.02, 32.16], [-5.8, 2.03, 31.38], [-5.82, -1.98, 31.38], [-3.79, 3.09, 30.6], [-2.86, 0.01, 30.62], [-4.85, -2.05, 29.08], [-5.78, 1.03, 29.08], [-3.73, -0.04, 28.45], [-7.8, -0.07, 28.43], [-2.7, 2.01, 27.53], [-1.8, -1.13, 27.5]], "relaxed_positions_A": [[-4.01, -0.0, 7.17], [-5.97, -1.95, 7.12], [-2.03, 1.97, 9.02], [-1.97, 0.07, 9.03], [-3.94, 2.05, 9.03], [-4.01, 0.0, 11.07], [-5.97, -1.95, 11.06], [-2.04, 1.97, 13.03], [-1.96, 0.08, 13.03], [-3.93, 2.06, 13.03], [-4.01, 0.01, 15.01], [-5.97, -1.95, 15.01], [-2.04, 1.97, 17.0], [-1.96, 0.08, 17.0], [-3.93, 2.06, 17.0], [-4.01, 0.01, 18.99], [-5.97, -1.95, 18.99], [-2.06, 1.95, 20.96], [-1.95, 0.1, 20.98], [-3.91, 2.06, 20.98], [-4.01, 0.01, 23.03], [-5.94, -1.91, 22.95], [-2.06, 1.95, 24.85], [-1.93, 0.14, 24.91], [-3.88, 2.08, 24.9], [-8.02, -0.0, 7.17], [-1.96, -1.95, 7.12], [-6.04, 1.97, 9.02], [-5.98, 0.07, 9.03], [-3.95, -1.97, 9.03], [-8.02, 0.0, 11.07], [-1.96, -1.95, 11.06], [-6.06, 1.97, 13.03], [-5.97, 0.08, 13.03], [-3.94, -1.96, 13.03], [-8.02, 0.01, 15.01], [-5.96, 2.06, 15.01], [-6.06, 1.97, 17.0], [-5.97, 0.08, 17.0], [-3.94, -1.96, 17.0], [-8.02, 0.01, 18.99], [-5.96, 2.06, 18.99], [-2.07, -2.06, 20.96], [-5.97, 0.1, 20.96], [-3.92, -1.95, 20.96], [-0.0, 0.0, 23.02], [-5.98, 2.05, 22.97], [-2.09, -2.08, 24.87], [-5.95, 0.14, 25.01], [-3.91, -1.92, 25.0], [-3.79, -3.16, 50.36], [-4.64, -0.01, 50.36], [-5.76, 1.91, 49.41], [-5.7, -2.03, 49.41], [-3.74, 3.03, 48.8], [-2.8, -0.04, 48.8], [-4.83, -2.02, 47.25], [-5.78, 1.04, 47.26], [-3.78, -0.0, 46.49], [-7.8, -0.0, 46.49], [-2.72, 2.0, 45.72], [-1.78, -1.06, 45.72], [-3.79, -3.08, 44.21], [-4.73, 0.0, 44.21], [-5.79, 2.01, 43.44], [-5.8, -2.01, 43.44], [-3.78, 3.07, 42.68], [-2.85, -0.0, 42.68], [-4.85, -2.01, 41.17], [-5.79, 1.06, 41.17], [-3.79, -0.0, 40.4], [-7.8, -0.0, 40.4], [-2.71, 2.01, 39.64], [-1.78, -1.07, 39.64], [-3.79, -3.08, 38.12], [-4.73, 0.0, 38.13], [-5.79, 2.01, 37.36], [-5.8, -2.01, 37.36], [-3.78, 3.07, 36.6], [-2.85, -0.0, 36.6], [-4.85, -2.01, 35.08], [-5.79, 1.06, 35.08], [-3.79, -0.0, 34.32], [-7.8, -0.0, 34.32], [-2.71, 2.01, 33.56], [-1.78, -1.07, 33.55], [-3.79, -3.08, 32.05], [-4.72, -0.01, 32.04], [-5.78, 2.0, 31.28], [-5.79, -2.01, 31.28], [-3.76, 3.05, 30.5], [-2.82, -0.02, 30.5], [-4.81, -2.06, 29.01], [-5.73, 1.02, 29.0], [-3.72, -0.06, 28.34], [-7.74, -0.07, 28.33], [-2.65, 1.99, 27.5], [-1.76, -1.13, 27.47]], "largest_force_eV_per_A": 0.023}, "run_times": ["structure search with the learned potential PET-MAD and D3 (98 atoms): 240 s on 16 vCPUs (Intel Xeon).", "r²SCAN+rVV10 potentials and edges of a bulk crystal in our DFT code, 2 runs (5 to 12 atoms): 6 to 17 s each on 16 vCPUs (AMD EPYC, Intel Xeon).", "HSE06 band edges of a bulk crystal in our DFT code, 2 runs (5 to 12 atoms): 13 to 19 s each on 16 vCPUs (AMD EPYC, Intel Xeon).", "r²SCAN+rVV10 relaxation of a slab in our DFT code, 5 runs (48 to 98 atoms): 56 to 1,249 s each on 16 vCPUs (AMD EPYC, Intel Xeon).", "r²SCAN+rVV10 single point of a slab in our DFT code, 5 runs (48 to 98 atoms): 36 to 322 s each on 16 vCPUs (Intel Xeon)."]}